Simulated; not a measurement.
{"reaction": "PtF6 + Al(CH3)2Cl → PtClF5 + Al(CH3)2F", "what": "Exchange of ligands in the gas: F on Pt changes places with Cl on the Al of Al(CH3)2Cl.", "about": "One reaction of two uncharged molecules in the gas. The first is a precursor for atomic layer or chemical vapour deposition, a fragment of one or the product of its earlier exchanges, and the other a co-reactant, etchant, by-product or radical that it may meet. Such reactions run where doses overlap, and are only analogues of those on a surface. The reaction was listed by rule, so the same pair may react faster in another way, and its molecules may never have been made. Each is taken as a monomer, though some, such as BH3 and many of Al's, dimerise. Formulas show which atoms are joined, and no multiple bonds.", "method": {"program": "PySCF 2.15.1, in Gaussian basis sets with density fitting. Elements beyond Kr have scalar-relativistic core potentials, and lighter ones no relativity.", "search": "The learned potential OrbMol-v2 searched each molecule's shapes, conformers and spins. It sought the path from random guesses with the bonds half made, and by drawing the free molecules together, and followed each saddle down on both sides. Isomers of one complex are taken to interconvert freely.", "structures": "The lowest few forms of each molecule and the lowest path's saddles were relaxed in ωB97X-D3(BJ), in def2-TZVP with def2-SVP on C and H. So were that path's intermediates, and the reactants' complex and the deepest one where the potential binds them by over 34 kJ/mol, in one whole spin. That functional also gave the harmonic vibrations (by finite differences), the dipoles, the Mayer bond orders and the Hirshfeld charges, whose free atoms are spherical, spin-restricted Hartree–Fock ones.", "energies": "Single points on those structures in def2-TZVPD, with no counterpoise correction. ωB97M-V is the main method, and each molecule has the spin that is lowest in it. Open shells are unrestricted, and so is a singlet saddle, pair's complex or molecule with a partly filled d shell, where ωB97X-D3(BJ) finds that lower. Those states were tested for stability only in that functional, from which the others start. The d⁰ molecules of Cr, Ru and Os were tested too, unless a doubt says otherwise, but are taken as open shells only where all four functionals prefer that by 8 kJ/mol or more, since exact exchange favours it. Other singlet molecules are restricted and untested. r²SCAN has no exact exchange, and usually puts barriers too low. Spin–orbit coupling is left out, but for the levels of free O, OH and halogen atoms, which are from separate first-order PBE0 runs in our DFT code.", "CCSD(T)": "On restricted Hartree–Fock orbitals with a frozen core, in def2-TZVPP, plus MP2's change on going to def2-QZVPP. It isn't extrapolated to a complete basis. Transition metals' outer s and p shells, and the d shells of Ga to Br and In to I, are correlated in these valence bases with no counterpoise correction, which overbinds their saddles and complexes (by up to 26 kJ/mol, or 39%, in a few tests in MP2).", "thermal_terms": "Ideal gases at 1 bar, of rigid rotors with unscaled harmonic vibrations, each in one conformer. The entropy of modes under about 100 cm⁻¹ is damped by Grimme's formula. All the methods share these terms.", "rates": "Transition-state theory from the free reactants over each saddle, with Eckart's tunnelling. That is in series with their meeting, as hard spheres 5 Å across, and with the products' parting, by detailed balance with such a meeting (or for a single product, with its falling apart at kT/h). They're forward rates, in the limit of high pressure, with any complex in a steady state. An error of 10 kJ/mol changes one eightfold at 300 °C. The shared entropies' error can be tenfold too, and isn't in the spread."}, "known_errors": ["Against measurements on small molecules, ωB97M-V missed three of our five marks. Its reaction enthalpies are off by 7 kJ/mol on average (8%) in 27 cases with no transition metal, which passed, and by 20 (24%) in 14 with one, which missed. Its 16 rates of abstraction are off threefold on average, which passed. Its 12 other rates are off twentyfold, and their changes between like cases by 106%, which missed. The worst are its only two of transition metals: Ti(NMe2)4 with NH3 is ten million times too slow, for no known reason, and Fe(CO)4 with H2, which changes spin, 20,000 times too fast. Its 20 activation energies are off by 7 kJ/mol (42%), which missed. In that order CCSD(T), which lacks that Ti case, is off by 6%, 16%, elevenfold, eightfold and 21%. Four more cases have no calculated rate. Nearly all the rates are of silanes and germanes, and none is of Mo, W, Ru, Rh or Ir, nor of an exchange between centres, a silylation, an addition to an oxo or a transfer of O.", "In 47 random cases with a rate, most of them small, a separate search from other random starts gave one over ten times higher in 1 (2%), by 300,000 times, and over ten times lower in 2.", "DFT refines only the potential's lowest saddle for a stage, unless that fails. "], "molecules": {"PtF6": {"spin": "triplet", "other_spins_over_it_kJ_mol": {"singlet, as one determinant that mixes spins (⟨S²⟩ is 1.00 in ωB97M-V), so the pure spin's gap can be twice this": {"ωB97M-V": 18.5, "PW6B95-D3(BJ)": 15.6, "PBE0-D3(BJ)": 16.4, "r²SCAN-D4": 15.9}}, "reacting_bonds": ["Pt–F 1.82 Å, order 0.93"], "charges_e": ["Pt +1.05"], "dipole_D": 0.0, "symmetry_number": 24}, "Al(CH3)2Cl": {"spin": "singlet", "reacting_bonds": ["Al–Cl 2.11 Å, order 1.14"], "charges_e": ["Al +0.58"], "dipole_D": 2.18, "symmetry_number": 2}, "PtClF5": {"spin": "triplet", "other_spins_over_it_kJ_mol": {"singlet, as one determinant that mixes spins (⟨S²⟩ is 1.00 in ωB97M-V), so the pure spin's gap can be twice this": {"ωB97M-V": 7.4, "PW6B95-D3(BJ)": 10.3, "PBE0-D3(BJ)": 11.7, "r²SCAN-D4": 12.8}}, "reacting_bonds": ["Pt–Cl 2.23 Å, order 0.96"], "charges_e": ["Pt +0.91"], "dipole_D": 4.29, "symmetry_number": 4}, "Al(CH3)2F": {"spin": "singlet", "reacting_bonds": ["Al–F 1.67 Å, order 1.06"], "charges_e": ["Al +0.65"], "dipole_D": 1.97, "symmetry_number": 2}}, "reaction_enthalpy_at_298_K_kJ_mol": {"ωB97M-V": -102.1, "PW6B95-D3(BJ)": -108.0, "PBE0-D3(BJ)": -99.9, "r²SCAN-D4": -94.2, "CCSD(T)": -106.7, "range": "13.8 kJ/mol, 14% of their mean size", "signs": "agree"}, "of_which_zero_point_kJ_mol": -1.8, "reaction_entropy_at_298_K_J_mol_K": 19.7, "ωB97M-V_reaction_free_energy_at_1_bar_kJ_mol": {"100 °C": -109.5, "200 °C": -111.5, "300 °C": -113.5, "400 °C": -115.5}, "paths": [{"whole_spin": "triplet", "tries": 176, "path": "The lowest that one search found. A lower one may exist.", "another_search": "Those tries were in two searches, and the other's path is 0.0 powers of ten slower at 300 °C in ωB97M-V.", "stages": [{"no_barrier": "On the potential the free reactants can fall together into the products' complex with no barrier. ωB97X-D3(BJ) single points at 20 places on that approach, from -5 to -393 kJ/mol over those molecules in their lowest spins, show none over 4 kJ/mol, though one between two of them wouldn't show, and that functional and basis tend to bind more than ωB97M-V does."}], "lowest_complexes_found": [{"what": "the products' complex", "enthalpy_over_the_free_reactants_at_298_K_kJ_mol": {"ωB97M-V": -460.6, "PW6B95-D3(BJ)": -448.4, "PBE0-D3(BJ)": -421.7, "r²SCAN-D4": -392.7, "range": "67.9 kJ/mol, 16% of their mean size", "signs": "agree"}, "entropy_at_298_K_J_mol_K": -138.0, "parting": ["Pt–F 3.83 Å, order 0.00", "Al–Cl 3.75 Å, order 0.00"], "forming": ["Pt–Cl 2.20 Å, order 1.10", "Al–F 1.66 Å, order 1.10"], "other_bonds_between_the_two": ["F–Al 1.84 Å, order 0.60", "F–Cl 4.07 Å, order 0.18", "F–Al 1.89 Å, order 0.53"], "charge_on_the_first_reactants_atoms_e": -0.54, "spin_on_them": 0.55}, {"what": "the reactants' complex", "enthalpy_over_the_free_reactants_at_298_K_kJ_mol": {"ωB97M-V": -360.2, "PW6B95-D3(BJ)": -340.8, "PBE0-D3(BJ)": -320.5, "r²SCAN-D4": -295.7, "range": "64.5 kJ/mol, 20% of their mean size", "signs": "agree"}, "entropy_at_298_K_J_mol_K": -143.6, "parting": ["Pt–F 2.02 Å, order 0.39", "Al–Cl 2.10 Å, order 1.20"], "forming": ["Pt–Cl 4.25 Å, order 0.00", "Al–F 1.84 Å, order 0.60"], "other_bonds_between_the_two": ["F–Al 1.93 Å, order 0.48"], "charge_on_the_first_reactants_atoms_e": -0.19, "spin_on_them": 1.01}]}], "rates": {"no_saddle": "The methods enter only by the reaction's free energy, so their agreement says nothing of the rate's error.", "°C": [100, 200, 300, 400], "log10_rate_constant_cm3_per_molecule_and_s": {"hard spheres": [-9.6, -9.5, -9.5, -9.5]}, "ωB97M-V_log10_chance_per_collision": [0.0, 0.0, 0.0, 0.0], "ωB97M-V_limited_at_300_°C_by": "the reactants' meeting, so this is only a ceiling, and the need to line up can make the real rate far lower"}, "doubts": ["An open 5d shell has strong spin–orbit coupling, which is left out, and can move these energies by tens of kJ/mol.", "Some of these results are doubtful; see the notes after them."], "notes_on_the_results": {"doubts": ["At 100 °C and 1 bar a complex's free energy in ωB97M-V is 299 kJ/mol under both the free reactants' and the products'. So once collisions have cooled it the pair can be held there, and the products may come far more slowly than this rate, which counts only free reactants."]}, "run_times": ["search over shapes, conformers and spins, with the learned potential OrbMol-v2, 4 runs (7 to 10 atoms): 19 to 32 s each on 4 vCPUs (AMD EPYC, Intel Xeon).", "ωB97X-D3(BJ) relaxations and vibrations, and single points in four functionals, in PySCF, 2 runs (7 atoms): 4,288 to 5,264 s each on 16 vCPUs (AMD EPYC).", "ωB97X-D3(BJ) relaxations and vibrations, and single points in four functionals, in PySCF, 2 runs (10 atoms): 127 to 141 s each on 4 vCPUs (AMD EPYC).", "search for a reaction's path, with the learned potential OrbMol-v2, 2 runs (17 atoms): 567 to 685 s each on 16 vCPUs (AMD EPYC).", "ωB97X-D3(BJ) saddle search and vibrations, and single points in four functionals, in PySCF (17 atoms): 3,441 s on 16 vCPUs (Intel Xeon).", "ωB97X-D3(BJ) relaxation of a complex, its vibrations, and single points in four functionals, in PySCF, 4 runs (17 atoms): 4,514 to 8,718 s each on 16 vCPUs (AMD EPYC).", "ωB97X-D3(BJ) single points along a path, in PySCF (17 atoms): 7,689 s on 16 vCPUs (AMD EPYC).", "CCSD(T) in a triple-zeta basis, and MP2 in that and a quadruple-zeta one, in PySCF, 2 runs (7 atoms): 3,444 to 8,059 s each on 16 vCPUs (AMD EPYC).", "CCSD(T) in a triple-zeta basis, and MP2 in that and a quadruple-zeta one, in PySCF, 2 runs (10 atoms): 167 to 176 s each on 8 vCPUs (AMD EPYC)."]}